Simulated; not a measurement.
{"material": "P6₃/mmc AuSn(0001) on F-43m CdSe(111)A", "family": "metals on semiconductors and insulators", "design": {"substrate": "CdSe F-43m", "film": "AuSn", "fit": 1}, "method": "One abrupt interface between two stoichiometric slabs in vacuum, at 0 K, with the film strained to the substrate. Indices are on the axes of each space group's standard setting. Each crystal was relaxed beforehand in r²SCAN+rVV10 in VASP. The learned potential PET-MAD ranked its faces and endings, and with D3 chose the arrangement, and but for magnetic metals and some other magnets set the film's thinning and inner displacements and each slab's far face, which DFT holds as they are. r²SCAN+rVV10 in our DFT code (PAW, 480 eV, dipole correction) relaxed up to 6 Å on each side of the interface, and the same atoms of each slab alone, for up to three pairs of endings. The values are those of the pair with the highest work of separation less the cost of its two cuts, which is the potential's less what the bare slabs gain in DFT. That pair's bare film is then compared, by its shape, with a table, made once beforehand, of the substrates that this library's calculations relaxed for the same cut of its face. Here the most like of them lies clearly above the lowest in a cell that tiles this one, of those with no more paired anions. So the film is also started from that lowest slab, strained to fit, and relaxed and run in the same way as the search's. It ends 0.75 J/m² lower, so the work of separation, the film's bare levels and the dipole are that film's. Band edges are those of the unstrained bulk crystals in HSE06, plus any spin–orbit shift, lined up by the atoms' potentials in each slab's middle, and followed to the interface along any field there. The spin–orbit shifts of CdSe are from r²SCAN in VASP.", "check_against_measurements": {"summary": "The barriers were compared with published measurements on 249 pairs, whatever face was measured and with a pair's two barriers related by its measured gap, and were 0.45 eV off for electrons and 0.53 for holes (root mean square), with the largest misses on wide gaps. Their differences between two substrates under one metal beat predicting none, though for electrons only narrowly without the gaps of over 5 eV, but those between two metals on one substrate didn't: they were 0.44 eV off against 0.38, though 70% of those measured at 0.2 eV or more had the right sign. The works were compared with those of 62 pairs, mostly from liquid drops on ceramics or glass and then raised by 28% (the median by which the solid metals' calculated surface energies exceed their liquids' measured surface tensions), and were 0.76 J/m² too high on average, most of all on nitrides, SiC and diamond, and their differences were worse than predicting none (1.04 against 0.54 J/m²). The dipole is unchecked. Where two metals' barriers were calculated to differ by 0.65 eV or more, the measured difference was typically a third of that, so a ranking of metals is the calculation's, and may not hold in real contacts. The 25 electron barriers that were calculated at 0.6 eV or less, with 1.5 eV or more for holes, were 0.5 eV too low on average. About a fifth of the library was added after this comparison: most of its magnets, ordered alloys and semimetals, every crystal of over 24 atoms, and those with Pr, Nd or a noble gas. Eleven electron barriers with those metals, seven of them Cr's, were then 0.77 eV off, or 0.43 without Cr on BN, which was 2.2 eV too low. Three more were stopped unfinished.", "properties": {"electron barrier": {"bar": "missed, with an error in a change of substrate of 0.63 eV, against a bar of 0.40 and 1.31 for predicting no change", "least_change_taken_as_resolved": "0.65 eV"}, "hole barrier": {"bar": "missed, with an error in a change of substrate of 0.80 eV, against a bar of 0.40 and 1.71 for predicting no change", "least_change_taken_as_resolved": "0.8 eV"}}, "failed": {"a barrier's change between two metals on one substrate": "an error of 0.44 eV, against a bar of 0.40 and 0.38 for predicting no change", "work of separation": "an error in a change of 1.04 J/m², against a bar of 0.45 and 0.54 for predicting no change"}}, "known_limit": "Against measurements of liquid metals on crystals with a gap, this method's works of separation did worse than predicting no change. They are those of ideal, clean faces, and can be many times the measured ones, above all on diamond, SiC and nitrides. Our DFT code often warns that a k-mesh, which is shifted off Γ, lacks the crystal's symmetry. For 107 bulk crystals with that warning, the HSE06 gaps were within 0.1 eV of VASP's. Its effect on the slabs is untested.", "warnings": ["Nothing tests how far the two crystals would react in time, or whether this interface could be grown. Other faces, endings or oxygen contents can give very different values."], "caution": "Some of these results are doubtful; see the notes after them.", "substrate": {"formula": "CdSe", "space_group": "F-43m", "lattice_lengths_A": [6.111, 6.111, 6.111], "face": "(111)A", "cells_in_the_ending": 4, "outer_planes_before_relaxing": "Se, Cd₄ at 2.6 Å", "on_the_relaxed_bare_face": "each element's outermost atom lies at a depth of 0.0 Å for Se and 1.6 Å for Cd", "hse06_gap_eV": 1.39, "r2scan_rvv10_gap_without_spin_orbit_coupling_eV": 1.01, "spin_orbit_coupling_included": true, "bare_ionisation_energy_eV": 6.15, "bare_electron_affinity_eV": 4.76}, "film": {"formula": "AuSn", "space_group": "P6_3/mmc", "lattice_lengths_A": [4.334, 4.334, 5.586], "face": "(0001)", "cells_in_the_ending": 1, "outer_planes_before_relaxing": "Au, Sn at 1.4 Å, Au at 2.8 Å", "on_the_relaxed_bare_face": "each element's outermost atom lies at a depth of 0.0 Å for Sn and 0.9 Å for Au", "note": "The lattice lengths are the unstrained crystal's, and the bare levels the strained film's.", "bare_work_function_eV": 4.08}, "fit": "4 cells of AuSn(0001) on 4 of CdSe(111)A, with [1-210] along [10-1], in 64.7 Å² and 96 atoms; the film is strained by −0.3% and −0.3% in the plane and +0.6% along its normal", "values": {"electron_barrier_eV": 0.43, "hole_barrier_eV": 0.96, "work_of_separation_J_per_m2": 0.6, "shortest_distance_across_A": 2.57, "interface_dipole_eV": -1.11}, "standard_errors": {}, "definitions": {"electron_barrier_eV": "The substrate's conduction edge less the Fermi level.", "hole_barrier_eV": "The Fermi level less the substrate's valence edge.", "work_of_separation_J_per_m2": "The energy to part the interface into two relaxed slabs, with the film still strained.", "shortest_distance_across_A": "The shortest distance between an atom of the substrate and one of the film.", "interface_dipole_eV": "How far joining raises the film's levels against the substrate's, from where a common vacuum level puts them."}, "search": ["the learned potential PET-MAD, with D3's dispersion, relaxed 64 placings of 4 pairs of endings, and has a work of separation of 1.34 J/m² for this one, against its own bare slabs", "CdSe(111)A is made neutral by a partly filled outer plane, and ends, before relaxing and in 4 cells of its face, in Se, Cd₄ at 2.6 Å", "AuSn ends, before relaxing and in one cell of its face, in Au, Sn at 1.4 Å, Au at 2.8 Å"], "other_endings": ["with CdSe ending in Cd₃, Se₄ at 0.9 Å, the search's own cells rank 0.15 J/m² behind in the same DFT, and that pair was taken no further", "with CdSe ending in Cd₃, Se₄ at 0.9 Å and AuSn ending in Sn, Au at 1.4 Å, Sn at 2.8 Å, the search's own cells rank 0.67 J/m² behind in the same DFT, and that pair was taken no further"], "bonding": "shortest distance across 2.57 Å (Au–Se, the film's atom first); contacts within 1.17 times their covalent radii and 0.7 Å of both atoms' shortest: Au–Se 4.6 per nm² at 2.57–2.58 Å, Au–Cd 6.2 per nm² at 2.67–2.80 Å", "structure": {"cell_A": [[8.642, 0.0, 0.0], [-4.321, 7.484, 0.0], [0.0, 0.0, 51.2]], "symbols": "Se Se Se Cd Cd Cd Cd Se Se Se Se Cd Cd Cd Cd Se Se Se Se Cd Cd Cd Cd Se Se Se Se Cd Cd Cd Cd Se Se Se Se Cd Cd Cd Cd Se Se Se Se Cd Cd Cd Cd Se Se Se Se Cd Cd Cd Cd Se Sn Au Sn Au Sn Au Sn Au Sn Au Sn Au Sn Au Sn Au Sn Au Sn Au Sn Au Sn Au Sn Au Sn Au Sn Au Sn Au Sn Au Sn Au Sn Au Sn Au", "substrate_atoms": 56, "positions_from_the_learned_potential_A": [[2.12, 6.27, 6.84], [4.33, 2.44, 6.84], [-2.1, 6.27, 6.84], [4.33, 6.99, 7.93], [6.06, 4.0, 7.93], [4.34, 0.01, 7.91], [2.61, 4.0, 7.94], [0.01, 0.02, 10.52], [-2.15, 3.74, 10.52], [4.33, 0.0, 10.57], [2.16, 3.74, 10.52], [2.18, 1.25, 11.41], [0.0, 5.01, 11.41], [6.47, 1.24, 11.41], [4.33, 5.0, 11.43], [2.16, 1.25, 14.06], [0.0, 4.99, 14.06], [6.48, 1.25, 14.06], [4.32, 4.99, 14.06], [4.32, 2.49, 14.94], [2.16, 6.24, 14.94], [0.0, 2.49, 14.94], [-2.16, 6.24, 14.94], [4.32, 2.49, 17.59], [2.16, 6.24, 17.59], [0.0, 2.49, 17.59], [-2.16, 6.24, 17.59], [-2.16, 3.74, 18.47], [0.0, -0.0, 18.47], [2.16, 3.74, 18.47], [-0.0, 7.48, 18.47], [-2.16, 3.74, 21.12], [0.0, -0.0, 21.12], [2.16, 3.74, 21.12], [-0.0, 7.48, 21.12], [0.0, 4.99, 22.0], [2.16, 1.25, 22.0], [4.32, 4.99, 22.0], [6.48, 1.25, 22.0], [0.0, 4.99, 24.65], [2.16, 1.25, 24.65], [4.32, 4.99, 24.65], [6.48, 1.25, 24.65], [2.16, 6.24, 25.52], [4.32, 2.5, 25.51], [-2.16, 6.24, 25.52], [0.0, 2.49, 25.52], [2.2, 6.25, 28.15], [4.31, 2.48, 28.17], [-2.24, 6.26, 28.15], [-0.01, 2.41, 28.15], [4.3, 7.47, 29.28], [-2.13, 3.75, 28.99], [-0.02, 7.43, 28.99], [2.11, 3.75, 28.99], [-0.01, 4.97, 30.93], [2.15, 6.21, 44.36], [-0.01, 7.46, 43.16], [6.47, 1.22, 41.71], [-0.01, 7.46, 40.27], [2.15, 6.22, 38.87], [-0.01, 7.46, 37.46], [6.43, 1.25, 36.02], [-0.01, 7.46, 34.62], [2.2, 6.24, 33.34], [-0.03, 7.38, 31.79], [-0.01, 2.47, 44.36], [6.47, 3.72, 43.16], [-0.01, 4.97, 41.71], [6.47, 3.72, 40.27], [-0.01, 2.47, 38.87], [6.47, 3.72, 37.46], [-0.01, 4.97, 36.14], [6.48, 3.72, 34.62], [-0.01, 2.41, 33.34], [-2.1, 3.76, 31.78], [-2.17, 6.21, 44.36], [4.31, 7.46, 43.16], [2.15, 1.22, 41.71], [4.31, 7.46, 40.27], [-2.17, 6.22, 38.87], [4.31, 7.46, 37.46], [2.19, 1.25, 36.02], [4.31, 7.46, 34.76], [-2.22, 6.25, 33.35], [4.31, 7.45, 31.95], [4.31, 2.47, 44.36], [2.15, 3.72, 43.16], [4.31, 4.97, 41.71], [2.15, 3.72, 40.27], [4.31, 2.47, 38.87], [2.15, 3.72, 37.46], [4.31, 4.92, 36.02], [2.14, 3.72, 34.62], [4.3, 2.47, 31.72], [2.07, 3.76, 31.79]], "relaxed_positions_A": [[2.12, 6.27, 6.84], [4.33, 2.44, 6.84], [-2.1, 6.27, 6.84], [4.33, 6.99, 7.93], [6.06, 4.0, 7.93], [4.34, 0.01, 7.91], [2.61, 4.0, 7.94], [0.01, 0.02, 10.52], [-2.15, 3.74, 10.52], [4.33, 0.0, 10.57], [2.16, 3.74, 10.52], [2.18, 1.25, 11.41], [0.0, 5.01, 11.41], [6.47, 1.24, 11.41], [4.33, 5.0, 11.43], [2.16, 1.25, 14.06], [0.0, 4.99, 14.06], [6.48, 1.25, 14.06], [4.32, 4.99, 14.06], [4.32, 2.49, 14.94], [2.16, 6.24, 14.94], [0.0, 2.49, 14.94], [-2.16, 6.24, 14.94], [4.32, 2.49, 17.59], [2.16, 6.24, 17.59], [0.0, 2.49, 17.59], [-2.16, 6.24, 17.59], [-2.16, 3.74, 18.47], [0.0, 0.0, 18.47], [2.16, 3.74, 18.47], [0.0, 7.48, 18.47], [-2.16, 3.74, 21.12], [0.0, 0.0, 21.12], [2.16, 3.74, 21.12], [0.0, 7.48, 21.12], [0.0, 4.99, 22.0], [2.16, 1.25, 22.0], [4.32, 4.99, 22.0], [6.48, 1.25, 22.0], [0.0, 4.99, 24.65], [2.16, 1.25, 24.65], [4.32, 4.99, 24.65], [6.48, 1.25, 24.65], [2.17, 6.24, 25.54], [4.32, 2.49, 25.49], [-2.16, 6.24, 25.53], [0.0, 2.49, 25.54], [2.2, 6.26, 28.17], [4.31, 2.49, 28.16], [-2.24, 6.26, 28.16], [-0.02, 2.42, 28.17], [4.31, 7.47, 29.31], [-2.14, 3.76, 29.03], [-0.02, 7.43, 29.04], [2.11, 3.75, 29.03], [-0.03, 4.98, 30.94], [2.12, 6.22, 44.38], [-0.04, 7.47, 43.17], [6.44, 1.24, 41.72], [-0.04, 7.48, 40.29], [2.12, 6.23, 38.88], [-0.04, 7.48, 37.47], [6.43, 1.25, 35.95], [-0.01, 7.41, 34.63], [2.2, 6.26, 33.26], [-0.03, 7.39, 31.83], [-0.04, 2.48, 44.38], [6.44, 3.73, 43.17], [-0.04, 4.98, 41.72], [6.44, 3.73, 40.29], [-0.04, 2.49, 38.88], [6.44, 3.74, 37.47], [-0.0, 4.96, 36.08], [6.52, 3.74, 34.63], [-0.02, 2.41, 33.26], [-2.12, 3.77, 31.83], [-2.2, 6.22, 44.38], [4.28, 7.47, 43.17], [2.12, 1.24, 41.72], [4.28, 7.48, 40.29], [-2.2, 6.23, 38.88], [4.28, 7.48, 37.47], [2.21, 1.26, 36.01], [4.32, 7.45, 34.78], [-2.22, 6.24, 33.31], [4.32, 7.45, 31.97], [4.28, 2.48, 44.38], [2.12, 3.73, 43.17], [4.28, 4.98, 41.72], [2.12, 3.73, 40.29], [4.28, 2.49, 38.88], [2.12, 3.74, 37.47], [4.32, 4.89, 36.01], [2.13, 3.73, 34.61], [4.3, 2.48, 31.55], [2.07, 3.77, 31.82]], "largest_force_eV_per_A": 0.019}, "notes_on_the_results": {"warnings": ["CdSe's bare levels, and so the dipole, are those of its partly filled plane, and may be far from a real surface's. So may the line-up, where the crystals hardly bond.", "The joined cell has rearranged, moving an atom of Se in CdSe by 2.6 Å and an atom of Sn in AuSn by 1.7 Å, and another search could end elsewhere.", "Alone, the slab of CdSe has rearranged, moving an atom of Se by 2.6 Å. Its bare levels are that slab's, and the work is measured against it.", "Alone, the slab of AuSn has rearranged, moving an atom of Au by 2.9 Å. Its bare levels are that slab's, and the work is measured against it.", "The joined cell is the search's own, and wasn't started again from the lower bare film, so it may not be the lowest. A lower one would have a higher work, and could have another line-up and dipole.", "The comparison with measurements had each search's own bare slabs and joined cell, so it doesn't test a work that is found this way."]}, "run_times": ["structure search with the learned potential PET-MAD and D3 (96 atoms): 330 s on 16 vCPUs (AMD EPYC).", "r²SCAN+rVV10 potentials and edges of a bulk crystal in our DFT code (2 atoms): 6 s on 16 vCPUs (Intel Xeon).", "HSE06 band edges of a bulk crystal in our DFT code (2 atoms): 11 s on 16 vCPUs (Intel Xeon).", "r²SCAN+rVV10 relaxation of a slab in our DFT code, 7 runs (40 to 96 atoms): 38 to 351 s each on 16 vCPUs (AMD EPYC, Intel Xeon).", "r²SCAN+rVV10 single point of a slab in our DFT code, 7 runs (40 to 96 atoms): 54 to 397 s each on 16 vCPUs (AMD EPYC, Intel Xeon).", "r²SCAN+rVV10 relaxation of the film that starts from the table's slab in our DFT code (40 atoms): 65 s on 16 vCPUs (Intel Xeon).", "r²SCAN+rVV10 single point of the film that starts from the table's slab in our DFT code (40 atoms): 71 s on 16 vCPUs (Intel Xeon).", "HSE06 band edges of CdSe, at listed points and over the zone, in our DFT code (2 atoms): 10 s on 16 vCPUs (AMD EPYC)."]}